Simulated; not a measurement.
{"material": "Pm-3m ScPt(110) on F-43m GaP(110)", "family": "metals on semiconductors and insulators", "design": {"substrate": "GaP", "film": "ScPt", "fit": 1}, "method": "One abrupt interface between two stoichiometric slabs in vacuum, at 0 K, with the film strained to the substrate. Indices are on the axes of each space group's standard setting. Each crystal was relaxed beforehand in r²SCAN+rVV10 in VASP. The learned potential PET-MAD ranked its faces and endings, and with D3 chose the arrangement, and but for magnetic metals and some other magnets set the film's thinning and inner displacements and each slab's far face, which DFT holds as they are. r²SCAN+rVV10 in our DFT code (PAW, 480 eV, dipole correction) relaxed up to 6 Å on each side of the interface, and the same atoms of each slab alone, for up to three pairs of endings. The values are those of the pair with the highest work of separation less the cost of its two cuts, which is the potential's less what the bare slabs gain in DFT. Band edges are those of the unstrained bulk crystals in HSE06, plus any spin–orbit shift from r²SCAN in VASP, lined up by the atoms' potentials in each slab's middle, and followed to the interface along any field there.", "check_against_measurements": {"summary": "The barriers were compared with published measurements on 249 pairs, whatever face was measured and with a pair's two barriers related by its measured gap, and were 0.45 eV off for electrons and 0.53 for holes (root mean square), with the largest misses on wide gaps. Their differences between two substrates under one metal beat predicting none, though for electrons only narrowly without the gaps of over 5 eV, but those between two metals on one substrate didn't: they were 0.44 eV off against 0.38, though 70% of those measured at 0.2 eV or more had the right sign. The works were compared with those of 62 pairs, mostly from liquid drops on ceramics or glass and then raised by 28% (the median by which the solid metals' calculated surface energies exceed their liquids' measured surface tensions), and were 0.76 J/m² too high on average, most of all on nitrides, SiC and diamond, and their differences were worse than predicting none (1.04 against 0.54 J/m²). The dipole is unchecked. Where two metals' barriers were calculated to differ by 0.65 eV or more, the measured difference was typically a third of that, so a ranking of metals is the calculation's, and may not hold in real contacts. The 25 electron barriers that were calculated at 0.6 eV or less, with 1.5 eV or more for holes, were 0.5 eV too low on average. About a fifth of the library was added after this comparison: most of its magnets, ordered alloys and semimetals, every crystal of over 24 atoms, and those with Pr, Nd or a noble gas. Eleven electron barriers with those metals, seven of them Cr's, were then 0.77 eV off, or 0.43 without Cr on BN, which was 2.2 eV too low. Three more were stopped unfinished.", "properties": {"electron barrier": {"bar": "missed, with an error in a change of substrate of 0.63 eV, against a bar of 0.40 and 1.31 for predicting no change", "least_change_taken_as_resolved": "0.65 eV"}, "hole barrier": {"bar": "missed, with an error in a change of substrate of 0.80 eV, against a bar of 0.40 and 1.71 for predicting no change", "least_change_taken_as_resolved": "0.8 eV"}}, "failed": {"a barrier's change between two metals on one substrate": "an error of 0.44 eV, against a bar of 0.40 and 0.38 for predicting no change", "work of separation": "an error in a change of 1.04 J/m², against a bar of 0.45 and 0.54 for predicting no change"}}, "known_limit": "Against measurements of liquid metals on crystals with a gap, this method's works of separation did worse than predicting no change. They are those of ideal, clean faces, and can be many times the measured ones, above all on diamond, SiC and nitrides. Our DFT code often warns that a k-mesh, which is shifted off Γ, lacks the crystal's symmetry. For 107 bulk crystals with that warning, the HSE06 gaps were within 0.1 eV of VASP's. Its effect on the slabs is untested.", "warnings": ["Nothing tests how far the two crystals would react in time, or whether this interface could be grown. Other faces, endings or oxygen contents can give very different values."], "substrate": {"formula": "GaP", "space_group": "F-43m", "lattice_lengths_A": [5.434, 5.434, 5.434], "face": "(110)", "cells_in_the_ending": 1, "outer_planes_before_relaxing": "GaP, GaP at 1.9 Å", "on_the_relaxed_bare_face": "each element's outermost atom lies at a depth of 0.0 Å for P and 0.6 Å for Ga", "hse06_gap_eV": 2.21, "r2scan_rvv10_gap_without_spin_orbit_coupling_eV": 1.79, "spin_orbit_coupling_included": true, "bare_ionisation_energy_eV": 5.75, "bare_electron_affinity_eV": 3.54}, "film": {"formula": "ScPt", "space_group": "Pm-3m", "lattice_lengths_A": [3.282, 3.282, 3.282], "face": "(110)", "cells_in_the_ending": 1, "outer_planes_before_relaxing": "ScPt, ScPt at 2.3 Å", "on_the_relaxed_bare_face": "each element's outermost atom lies at a depth of 0.0 Å for Sc and 0.2 Å for Pt", "note": "The lattice lengths are the unstrained crystal's, and the bare levels the strained film's.", "bare_work_function_eV": 3.7}, "fit": "4 cells of ScPt(110) on 3 of GaP(110), with [001] along [1-1-2], in 62.6 Å² and 100 atoms; the film is strained by +1.4% and +1.4% in the plane and −1.1% along its normal", "values": {"electron_barrier_eV": 1.06, "hole_barrier_eV": 1.16, "work_of_separation_J_per_m2": 1.77, "shortest_distance_across_A": 2.46, "interface_dipole_eV": -0.89}, "standard_errors": {}, "definitions": {"electron_barrier_eV": "The substrate's conduction edge less the Fermi level.", "hole_barrier_eV": "The Fermi level less the substrate's valence edge.", "work_of_separation_J_per_m2": "The energy to part the interface into two relaxed slabs, with the film still strained.", "shortest_distance_across_A": "The shortest distance between an atom of the substrate and one of the film.", "interface_dipole_eV": "How far joining raises the film's levels against the substrate's, from where a common vacuum level puts them."}, "search": ["the learned potential PET-MAD, with D3's dispersion, relaxed 32 placings, and has a work of separation of 1.82 J/m² for this one", "GaP ends, before relaxing and in one cell of its face, in GaP, GaP at 1.9 Å", "ScPt ends, before relaxing and in one cell of its face, in ScPt, ScPt at 2.3 Å"], "other_endings": [], "bonding": "shortest distance across 2.46 Å (Pt–P, the film's atom first); contacts within 1.17 times their covalent radii and 0.7 Å of both atoms' shortest: Pt–P 3.2 per nm² at 2.46–2.49 Å, Sc–P 6.4 per nm² at 2.48–2.87 Å, Pt–Ga 6.4 per nm² at 2.58–2.84 Å, Sc–Ga 9.6 per nm² at 2.71–3.18 Å", "structure": {"cell_A": [[3.843, 5.434, 0.0], [-7.685, 5.434, 0.0], [0.0, 0.0, 43.2]], "symbols": "Ga P Ga P Ga P Ga P Ga P Ga P Ga P Ga P Ga P Ga P Ga P Ga P Ga P Ga P Ga P Ga P Ga P Ga P Ga P Ga P Ga P Ga P Ga P Ga P Ga P Ga P Ga P Ga P Ga P Ga P Sc Pt Sc Pt Sc Pt Sc Pt Sc Pt Sc Pt Sc Pt Sc Pt Sc Pt Sc Pt Sc Pt Sc Pt Sc Pt Sc Pt Sc Pt Sc Pt Sc Pt Sc Pt Sc Pt Sc Pt", "substrate_atoms": 60, "positions_from_the_learned_potential_A": [[-1.93, 7.77, 7.85], [-3.85, 6.64, 7.25], [-3.84, 5.44, 9.3], [-5.77, 4.08, 9.39], [-1.92, 8.14, 11.31], [-3.84, 6.77, 11.28], [-3.84, 5.43, 13.21], [-1.92, 9.51, 13.21], [-1.92, 8.15, 15.13], [-3.84, 6.79, 15.13], [-3.84, 5.43, 17.06], [-1.92, 9.51, 17.06], [-1.92, 8.15, 18.98], [-3.84, 6.79, 18.98], [-3.84, 5.48, 20.91], [-5.72, 4.07, 20.93], [-1.9, 8.26, 22.95], [-3.78, 6.85, 22.85], [-3.62, 5.61, 24.86], [-5.75, 4.34, 24.85], [-5.77, 7.77, 7.85], [-0.01, 1.2, 7.25], [-0.0, 0.0, 9.3], [1.92, 4.08, 9.39], [-5.76, 8.14, 11.31], [-0.0, 1.34, 11.28], [0.0, 0.0, 13.21], [1.92, 4.08, 13.21], [1.92, 2.72, 15.13], [0.0, 1.36, 15.13], [0.0, 0.0, 17.06], [1.92, 4.08, 17.06], [1.92, 2.72, 18.98], [0.0, 1.36, 18.98], [-3.82, 10.82, 20.84], [1.91, 4.09, 20.91], [-5.73, 8.13, 22.8], [-0.01, 1.39, 22.68], [-0.15, 0.35, 24.72], [2.08, 3.89, 24.86], [-1.93, 2.34, 7.85], [-0.01, 6.64, 7.25], [-0.0, 5.44, 9.3], [-1.92, 4.08, 9.39], [-1.92, 2.7, 11.31], [-0.0, 6.77, 11.28], [0.0, 5.43, 13.21], [-1.92, 4.08, 13.21], [-1.92, 2.72, 15.13], [0.0, 6.79, 15.13], [0.0, 5.43, 17.06], [-1.92, 4.08, 17.06], [-1.92, 2.72, 18.98], [-0.0, 6.79, 18.98], [-0.03, 5.42, 20.89], [-1.96, 4.09, 20.83], [-1.98, 2.62, 22.61], [-0.06, 6.72, 22.89], [-0.03, 5.1, 24.65], [-2.04, 3.82, 24.54], [-3.65, 9.74, 35.95], [-4.61, 4.3, 35.72], [-1.72, 8.37, 33.65], [-6.53, 5.66, 33.69], [-3.64, 9.73, 31.39], [-4.6, 4.3, 31.39], [-1.79, 8.38, 29.16], [-6.51, 5.73, 29.09], [-3.69, 9.6, 26.84], [-4.71, 4.38, 27.12], [0.2, 7.02, 35.95], [-0.76, 1.58, 35.72], [2.12, 5.66, 33.65], [-2.68, 2.94, 33.69], [0.2, 7.02, 31.39], [-0.76, 1.58, 31.39], [2.13, 5.65, 29.15], [-2.77, 2.87, 28.97], [0.07, 7.25, 26.65], [-0.87, 1.47, 26.99], [-5.57, 7.02, 35.95], [-2.68, 7.01, 35.72], [-3.64, 5.66, 33.65], [-4.6, 8.37, 33.69], [-5.57, 7.02, 31.39], [-2.68, 7.02, 31.39], [-3.66, 5.68, 29.21], [-4.79, 8.31, 29.0], [-5.75, 7.06, 26.67], [-2.93, 6.92, 27.04], [-1.72, 4.3, 35.95], [1.16, 4.3, 35.72], [0.2, 2.94, 33.65], [-0.76, 5.66, 33.69], [-1.72, 4.3, 31.39], [1.16, 4.3, 31.39], [0.12, 2.96, 29.1], [-0.67, 5.78, 29.05], [-1.77, 4.41, 26.92], [1.0, 4.53, 26.98]], "relaxed_positions_A": [[-1.93, 7.77, 7.85], [-3.85, 6.64, 7.25], [-3.84, 5.44, 9.3], [-5.77, 4.08, 9.39], [-1.92, 8.14, 11.31], [-3.84, 6.77, 11.28], [-3.84, 5.43, 13.21], [-1.92, 9.51, 13.21], [-1.92, 8.15, 15.13], [-3.84, 6.79, 15.13], [-3.84, 5.43, 17.06], [-1.92, 9.51, 17.06], [-1.92, 8.15, 18.98], [-3.84, 6.79, 18.98], [-3.83, 5.49, 20.93], [-5.72, 4.08, 20.93], [-1.89, 8.3, 22.97], [-3.77, 6.87, 22.86], [-3.59, 5.66, 24.88], [-5.74, 4.41, 24.88], [-5.77, 7.77, 7.85], [-0.01, 1.2, 7.25], [-0.0, 0.0, 9.3], [1.92, 4.08, 9.39], [-5.76, 8.14, 11.31], [-0.0, 1.34, 11.28], [0.0, 0.0, 13.21], [1.92, 4.08, 13.21], [1.92, 2.72, 15.13], [0.0, 1.36, 15.13], [0.0, 0.0, 17.06], [1.92, 4.08, 17.06], [1.92, 2.72, 18.98], [0.0, 1.36, 18.98], [-3.82, 10.82, 20.87], [1.91, 4.08, 20.92], [-5.75, 8.12, 22.83], [-0.02, 1.38, 22.72], [-0.19, 0.34, 24.77], [2.08, 3.84, 24.92], [-1.93, 2.34, 7.85], [-0.01, 6.64, 7.25], [-0.0, 5.44, 9.3], [-1.92, 4.08, 9.39], [-1.92, 2.7, 11.31], [-0.0, 6.77, 11.28], [0.0, 5.43, 13.21], [-1.92, 4.08, 13.21], [-1.92, 2.72, 15.13], [0.0, 6.79, 15.13], [0.0, 5.43, 17.06], [-1.92, 4.08, 17.06], [-1.92, 2.72, 18.98], [0.0, 6.79, 18.98], [-0.04, 5.43, 20.91], [-1.96, 4.09, 20.84], [-1.99, 2.62, 22.63], [-0.06, 6.73, 22.89], [-0.01, 5.12, 24.66], [-2.03, 3.87, 24.53], [-3.54, 9.66, 35.99], [-4.5, 4.22, 35.75], [-1.61, 8.29, 33.69], [-6.41, 5.58, 33.73], [-3.53, 9.65, 31.42], [-4.49, 4.22, 31.42], [-1.76, 8.36, 29.21], [-6.49, 5.69, 29.17], [-3.67, 9.53, 26.87], [-4.71, 4.35, 27.14], [0.31, 6.94, 35.99], [-0.65, 1.5, 35.75], [2.23, 5.58, 33.69], [-2.57, 2.86, 33.73], [0.31, 6.94, 31.42], [-0.65, 1.5, 31.42], [2.16, 5.62, 29.16], [-2.74, 2.85, 29.02], [-0.0, 7.23, 26.73], [-0.95, 1.49, 26.96], [-5.46, 6.94, 35.99], [-2.57, 6.94, 35.75], [-3.53, 5.58, 33.69], [-4.49, 8.29, 33.73], [-5.45, 6.94, 31.42], [-2.57, 6.94, 31.42], [-3.63, 5.64, 29.24], [-4.8, 8.29, 29.01], [-5.78, 7.05, 26.72], [-2.92, 6.9, 27.04], [-1.61, 4.22, 35.99], [1.27, 4.22, 35.75], [0.31, 2.86, 33.69], [-0.65, 5.58, 33.73], [-1.61, 4.22, 31.42], [1.27, 4.22, 31.42], [0.15, 2.92, 29.12], [-0.69, 5.74, 29.11], [-1.77, 4.35, 26.94], [0.95, 4.56, 26.98]], "largest_force_eV_per_A": 0.023}, "run_times": ["structure search with the learned potential PET-MAD and D3 (100 atoms): 128 s on 16 vCPUs (AMD EPYC).", "r²SCAN+rVV10 potentials and edges of a bulk crystal in our DFT code (2 atoms): 3 s on 16 vCPUs (AMD EPYC).", "HSE06 band edges of a bulk crystal in our DFT code (2 atoms): 8 s on 16 vCPUs (Intel Xeon).", "r²SCAN+rVV10 relaxation of a slab in our DFT code, 3 runs (40 to 100 atoms): 26 to 182 s each on 16 vCPUs (AMD EPYC, Intel Xeon).", "r²SCAN+rVV10 single point of a slab in our DFT code, 3 runs (40 to 100 atoms): 43 to 181 s each on 16 vCPUs (AMD EPYC, Intel Xeon)."]}